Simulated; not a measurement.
{"formula": "LiAuCm4O8", "space_group": "Cmmm", "property": "orbital make-up of the electronic states", "method": {"name": "r²SCAN, with Löwdin's projections of the states", "program": "our DFT code", "known_error": "In our tests on 61 crystals, our DFT code and VASP agreed within 0.05 eV on a centre and 1 point on a share nine times in ten, but another choice of orbitals often changes a share by 10 to 60% of itself, and typically moves a centre by 0.1 eV, or by 0.3 for an early metal's d and 0.7 for a metal's p."}, "notes": ["Our DFT code projects the states on free atoms' orbitals, made orthogonal by Löwdin's method, and our own script averages over energy, so counts and shares are approximate.", "A shell's centre is the mean energy of the middle 80% of its filled states, over all its element's atoms, and its marks are the means around their 10% and 90% points. Its count includes its share of the bonds, so a formally empty shell has one too.", "What a shell has below the lowest energy that is counted, as in the 2s bands of N, O and F, is left out, so its count can be short.", "Energies are from the valence-band top, and states are counted down to −12 eV. A shell may have gaps between its marks, so its centre is a mean and needn't be a level. Weight in a distant band can pull a mark far out, and the centre too.", "In reality the 5f states of Cm are much changed by spin–orbit coupling and by correlation, which are left out, so their figures are only a rough guide.", "The shares of the highest filled and the lowest empty state are means over any states that are degenerate with them. Those within 0.3 eV can differ, since a flatter band nearby can outweigh that state.", "The rest of the states lies in shells that aren't named, such as most elements' outer s, or in no orbital, as between the atoms. Most metals' empty p shells aren't projected on, so their neighbours' counts and shares take in part of that weight.", "The d shell of Cm is wide enough to take in part of the neighbours' states, so its weight in the filled states can be too high.", "These states are calculated without spin–orbit coupling, which would split Au 5d.", "The remaining notes are on the crystal's structure and ground state.", "Nearly all the compounds of Cm from which the hull is built are copies of like elements' compounds, so a missing competing phase is likelier than usual.", "The gap in r²SCAN is typically 20 to 30% too narrow, by our tests.", "With spin–orbit coupling a gap in r²SCAN is usually too narrow, so it needn't be nearer the real one than the gap without.", "r²SCAN can choose the wrong magnetic order, or give one to a crystal that really has none."], "structure": {"cell": {"a": 5.638, "b": 12.073, "c": 5.638}, "sites": [["Li", "2a", 0, 0, 0], ["Au", "2c", 0.5, 0, 0.5], ["Cm", "4i", 0, 0.3502, 0], ["Cm", "4j", 0, 0.1503, 0.5], ["O", "8m", 0.25, 0.25, 0.2494], ["O", "8o", 0.2493, 0, 0.2495]], "relaxed_in": "r²SCAN", "starting_structure": "a guess, made by putting other elements into another crystal's structure, with its cell estimated from like compounds, by learned potentials and a fit to DFT's volumes"}, "values": {"filled_shells": {"Au 5d": {"electrons_per_atom": 8.7, "centre_eV": -5.47, "lower_mark_eV": -7.1, "upper_mark_eV": -2.1}, "Cm 6d": {"electrons_per_atom": 1.2, "centre_eV": -3.58, "lower_mark_eV": -5.2, "upper_mark_eV": -1.6}, "Cm 5f": {"electrons_per_atom": 7.1, "centre_eV": -1.3, "lower_mark_eV": -2.8, "upper_mark_eV": -0.6}, "O 2p": {"electrons_per_atom": 4.9, "centre_eV": -3.12, "lower_mark_eV": -5.4, "upper_mark_eV": -1.2}}, "shares_within_0.3_eV_of_the_valence_band_top_percent": {"Cm 5f": 58, "O 2p": 36, "Cm 6d": 4, "Au 5d": 1, "the rest": 2}, "shares_within_0.3_eV_of_the_conduction_band_bottom_percent": {"O 2p": 44, "Au 5d": 38, "Cm 6d": 2, "Cm 5f": 1, "the rest": 14}, "shares_of_the_highest_filled_state_percent": {"Cm 5f": 54, "O 2p": 41, "Cm 6d": 4}, "shares_of_the_lowest_empty_state_percent": {"O 2p": 40, "Au 5d": 38, "Cm 6d": 3, "Cm 5f": 2, "the rest": 17}}, "ground_state": {"method": "r²SCAN", "program": "our DFT code", "energy_above_hull_meV_per_atom": 10, "magnetic_order": "antiferromagnetic"}, "run_times": {"this_property": ["Our DFT code, r²SCAN single point with density of states (14 atoms, 5×5×5 k-mesh, 1,210-point k-mesh for the density of states, spin-polarised): 2.6 min on 16 vCPUs (Intel Xeon)."]}}